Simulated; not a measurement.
{"formula": "Ac3PtO6", "space_group": "P2/m", "property": "a calculation that gave no result", "of": {"calculation": "magnetocrystalline anisotropy", "settings": {"functional": "r2SCAN", "self-consistent": false}}, "method": {"name": "magnetocrystalline anisotropy, for the crystal as relaxed in r²SCAN", "program": "dft"}, "notes": ["The remaining notes are on the crystal's structure and ground state.", "The magnetic orders were compared without spin–orbit coupling, which is strong on Pt, and can change which is lowest.", "r²SCAN can choose the wrong magnetic order, or give one to a crystal that really has none."], "caution": "The crystal's structure or ground state is in some doubt; see the notes after the results.", "structure": {"cell": {"a": 4.193, "b": 5.818, "c": 7.116, "beta": 103.83}, "sites": [["Pt", "1a", 0, 0, 0], ["Ac", "1c", 0, 0, 0.5], ["Ac", "2n", 0.3833, 0.5, 0.2201], ["O", "2l", 0.5, 0.2538, 0.5], ["O", "4o", 0.1346, 0.2448, 0.8399]], "relaxed_in": "r²SCAN", "starting_structure": "a guess, made by putting other elements into another crystal's structure, and relaxing or resizing it with learned potentials"}, "ground_state": {"method": "r²SCAN", "program": "dft", "energy_above_hull_meV_per_atom": 0, "magnetic_order": "antiferromagnetic"}, "notes_on_the_results": {"notes": ["The anisotropy is not settled, since second variation couldn't be solved, and self-consistent runs alone aren't made for an order of so low a symmetry. The finest k-mesh has 45 points, with a smearing of 0.05 eV.", "The remaining notes are on the crystal's structure and ground state.", "Without a U, the gap in r²SCAN of a compound with moments on an open d shell can be several times too narrow."]}, "run_times": {"this_calculation": ["r²SCAN single point with force-theorem magnetic anisotropy, stopped by an error (20 atoms, 45 k-points, spin-polarised): 99 s on 16 vCPUs (Intel Xeon).", "r²SCAN single point (20 atoms, 45 k-points, spin-polarised): 21 s on 16 vCPUs (AMD EPYC).", "pymatgen, Ewald sums of magnetic dipoles: 1 s on 4 vCPUs (AMD EPYC).", "Together these used 32 vCPU-minutes."]}}